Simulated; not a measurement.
{"series": "The size of Br on a site of O in crystals with a gap, at the charge +1", "what_changes": "the host", "about": "These values are gathered from the members' own records, and the series may have further members that aren't given here. A pair of members is compared in the methods that have both. The methods disagree on it if two put it in opposite orders, each by more than any stated margin, and it's otherwise too close to tell if one is within that margin. Signs are counted likewise. A percentage is null where the mean size is within the margin. Agreement between methods doesn't show that they're right.", "quantities": [{"quantity": "the relaxation volume with the Fermi level tied to the conduction band's edge, in Å³", "methods_and_checks": ["Plane-wave PAW DFT, from supercells' stresses, with each method on its own lattice. Against measurements, and as a share of their mean size, HSE06 missed the volumes of 12 dopants in Si, Ge, GaAs and diamond by 20% on average, the pressure shifts of 16 levels in Si, Ge, GaAs and InP by 19%, and the traceless dipoles of 6 defects in Si and diamond by 26%, with every clear sign right. Most of those levels' shifts are largely the band's own. No other host was checked, and so no oxide or nitride."], "members": [{"member": "bixbyite In2O3", "HSE06": 22.3, "DD-r²SCAN": 21.6, "r²SCAN": 21.9}, {"member": "monoclinic HfO2", "HSE06": 7.2, "DD-r²SCAN": 6.3, "r²SCAN": 6.8}, {"member": "wurtzite ZnO", "HSE06": 20.4, "DD-r²SCAN": 19.8, "r²SCAN": 19.5}, {"member": "α-Al2O3", "HSE06": 24.5, "DD-r²SCAN": 24.1, "r²SCAN": 24.6}, {"member": "α-quartz", "note": "This volume may depend on the supercell."}, {"member": "β-Ga2O3", "HSE06": 20.8, "DD-r²SCAN": 20.4, "r²SCAN": 20.7}]}]}